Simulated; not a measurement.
{"property": "segregation of a dopant, solute or vacancy to a planar fault", "host": "GaAs", "host_structure": "zinc-blende", "fault": "coherent twin boundary on (1 1 1)", "guest": "interstitial Cu, at a charge of +1", "series": ["Interstitials at the coherent twin boundary on (1 1 1) in zinc-blende GaAs"], "definition": "A segregation energy is that of the cell with the guest at a site, less that with it at the reference, 6.2 Å from the fault's middle. A negative one means that the fault binds the guest. The twin is a rotated one, which keeps the crystal's polarity. The cell has a uniform background of opposite charge, and no free carriers. The record is for this charge alone, which needn't be the stable one. The fault is polar: in r²SCAN an electron's potential energy steps by +0.001 eV across it, as the height rises towards the cation face. So a positive guest lies 0.001 eV higher anywhere below the fault, until free carriers screen the step. Its energies are shifted to count from the crystal on the other side, with the repeated cell's own field taken out. Every method takes r²SCAN's step, so they agree more than they otherwise would. ", "method": "r²SCAN in VASP 6.6.1, with plane waves and PAW, in a fixed periodic cell of 240 sites, in which the faults lie 16 Å apart and the guest 13.9 Å from its images. The learned potential PET-MAD, which knows no charge, relaxed 29 starts, in the empty spheres and bonds near the fault and far from it. r²SCAN relaxed every atom from 21 starts, among them the potential's lowest forms, shaken and without symmetry. It took the PAW files As, Ga and Cu, and our own optimiser moved the atoms. Any Bader charges are critic2's, on VASP's grid, and any moments are within the PAW spheres. The plane waves had a cutoff of 370 eV, with Gaussian smearing of 0.01 eV, and energies are taken to zero width. The k-mesh was 2×2×1, shifted off Γ. Each final structure was run with and without spin, unless it had closed shells and a gap of over 0.4 eV, and the lower state kept. HSE06 and PBEsol repeated the main sites as single points on r²SCAN's structures, at 370 and 370 eV. The structures were scaled by 1.002 for PBEsol, which brings the pure host to that functional's own volume. HSE06 began from r²SCAN's spin, at the one k-point (¼, ¼, ¼) and with a coarser grid for the orbitals, and its energies add r²SCAN's change from those to its own mesh and grid. There is no spin–orbit coupling, and no vibration or temperature. Neighbours are listed out to 3.00 Å, or to 1.22 times the nearest one's distance if that is more. The clean fault's and the perfect crystal's values are from smaller cells, with their own meshes and cutoffs. VASP's warning BRMIX is harmless where it comes from starting a charged cell with neutral atoms' densities.", "known_errors": "No segregation energy has been checked against a measurement. Wider or longer cells moved ten guests' energies by 0.003 eV (3%) on average, and at most by 0.019. A search with about three times the starts, and harder shakes, changed one of 32 cases drawn at random by over 0.01 eV: an interstitial H, by 0.08. None of those guests had a lone pair. Any checks and tests that are quoted were made in another program, our DFT code, on like cells. On 33 cases in semiconductors, the two programs' segregation energies differed on average by 0.005 eV (2%) in r²SCAN and 0.004 (2%) in HSE06, and at most by 0.04 of 1.5 eV.", "segregation_energy_on_the_lowest_site_found_in_the_fault's_own_layers_eV": {"r2SCAN": -0.05, "HSE06": 0.039, "PBEsol": 0.001}, "agreement": "The methods disagree on the sign. They span 0.089, or 297% of their mean size.", "sites": [{"height_ang": 0.02, "segregation_energy_eV": {"r2SCAN": 0.001}, "r2SCAN": {"neighbours_ang": "1 As at 2.372, 1 Ga at 2.407, 2 As at 2.425, 2 Ga at 2.500", "bader_charge_e": 0.2, "gap_on_a_mesh_that_misses_the_band_edges_eV": 1.51}}, {"height_ang": 1.48, "segregation_energy_eV": {"r2SCAN": -0.05, "HSE06": 0.039, "PBEsol": 0.001}, "r2SCAN": {"neighbours_ang": "3 As at 2.407, 3 Ga at 2.504", "bader_charge_e": 0.2, "gap_on_a_mesh_that_misses_the_band_edges_eV": 1.46}}, {"height_ang": -1.8, "segregation_energy_eV": {"r2SCAN": -0.017}, "r2SCAN": {"neighbours_ang": "3 As at 2.411, 3 Ga at 2.501", "bader_charge_e": 0.2, "gap_on_a_mesh_that_misses_the_band_edges_eV": 1.49}}, {"height_ang": -2.89, "segregation_energy_eV": {"r2SCAN": -0.019}, "r2SCAN": {"neighbours_ang": "1 As at 2.492, 1 As at 2.501, 1 As at 2.506, 1 As at 2.515, 1 Ga at 2.861, 1 Ga at 2.869, 1 Ga at 2.880, 1 Ga at 2.889, 1 Ga at 2.900, 1 Ga at 2.908", "bader_charge_e": 0.3, "gap_on_a_mesh_that_misses_the_band_edges_eV": 1.44}}, {"height_ang": 3.34, "segregation_energy_eV": {"r2SCAN": -0.01}, "r2SCAN": {"neighbours_ang": "3 As at 2.411, 1 Ga at 2.501, 1 Ga at 2.506, 1 Ga at 2.513", "bader_charge_e": 0.2, "gap_on_a_mesh_that_misses_the_band_edges_eV": 1.59}}, {"height_ang": -3.63, "segregation_energy_eV": {"r2SCAN": 0.213}, "r2SCAN": {"neighbours_ang": "1 Ga at 2.523, 1 Ga at 2.548, 1 Ga at 2.558, 1 Ga at 2.593, 1 As at 2.783, 1 As at 2.795, 2 As at 2.845, 1 As at 2.894, 1 As at 2.907", "bader_charge_e": 0.3, "gap_on_a_mesh_that_misses_the_band_edges_eV": 1.35}}, {"height_ang": 3.67, "segregation_energy_eV": {"r2SCAN": -0.015}, "r2SCAN": {"neighbours_ang": "1 As at 2.493, 1 As at 2.498, 1 As at 2.504, 1 As at 2.523, 1 Ga at 2.853, 1 Ga at 2.865, 1 Ga at 2.871, 1 Ga at 2.896, 1 Ga at 2.902, 1 Ga at 2.907", "bader_charge_e": 0.3, "gap_on_a_mesh_that_misses_the_band_edges_eV": 1.45}}, {"height_ang": 4.6, "segregation_energy_eV": {"r2SCAN": 0.012}, "r2SCAN": {"neighbours_ang": "2 As at 2.403, 1 As at 2.406, 2 Ga at 2.529, 1 Ga at 2.533", "bader_charge_e": 0.2, "gap_on_a_mesh_that_misses_the_band_edges_eV": 1.56}}, {"height_ang": -5.22, "segregation_energy_eV": {"r2SCAN": 0.021}, "r2SCAN": {"neighbours_ang": "3 As at 2.404, 3 Ga at 2.525", "bader_charge_e": 0.2, "gap_on_a_mesh_that_misses_the_band_edges_eV": 1.56}}, {"height_ang": -6.17, "role": "the reference", "stands_at_eV": 0.001, "r2SCAN": {"neighbours_ang": "1 As at 2.489, 1 As at 2.505, 2 As at 2.512, 1 Ga at 2.861, 2 Ga at 2.870, 2 Ga at 2.896, 1 Ga at 2.905", "bader_charge_e": 0.3, "gap_on_a_mesh_that_misses_the_band_edges_eV": 1.47}}, {"height_ang": 6.66, "segregation_energy_eV": {"r2SCAN": 0.009}, "r2SCAN": {"neighbours_ang": "3 As at 2.406, 3 Ga at 2.526", "bader_charge_e": 0.2, "gap_on_a_mesh_that_misses_the_band_edges_eV": 1.57}}], "clean_fault_r2SCAN": {"energy_mJ_per_m2": 24.1, "expansion_along_the_normal_ang": 0.014, "volume_for_each_site_ang3": 22.83}, "perfect_crystal_r2SCAN": {"space_group": "F-43m (216)", "unstrained_cell_to_which_the_indices_refer": {"a_ang": 5.672, "b_ang": 5.672, "c_ang": 5.672, "alpha": 90.0, "beta": 90.0, "gamma": 90.0}, "bulk_modulus_at_fixed_shape_and_sites_GPa": 74, "unstrained_gap_on_its_own_denser_mesh_eV": 0.98}, "structures_r2SCAN": {"about": "The atoms are those nearest the guest, in Å from it, with z along the fault's normal.", "cell_ang": [[12.032, -6.947, 0.0], [0.0, 13.893, 0.0], [0.0, 0.0, 32.775]], "at_a_height_of_1.48_ang": ["Cu 0.000 0.000 0.000", "As 2.070 1.195 -0.270", "As -0.002 -2.393 -0.270", "As -2.073 1.194 -0.270", "Ga 2.101 -1.216 0.612", "Ga -0.003 2.427 0.612", "Ga -2.105 -1.214 0.612", "Ga 2.014 1.163 -2.753", "Ga -0.002 -2.330 -2.753", "Ga -2.018 1.163 -2.753", "As 2.013 -1.165 3.053", "As -0.003 2.326 3.053", "As -2.018 -1.165 3.053", "Ga -0.003 -0.001 3.852", "As 2.004 -1.160 -3.549", "As -0.002 2.315 -3.548", "As -2.008 -1.159 -3.548"], "at_the_reference": ["Cu 0.000 0.000 0.000", "As -0.002 -0.008 -2.489", "As -0.002 2.352 0.862", "As 2.039 -1.186 0.861", "As -2.042 -1.186 0.860", "Ga -0.001 2.345 -1.639", "Ga 2.035 -1.183 -1.640", "Ga -2.038 -1.184 -1.641", "Ga 2.034 1.168 1.696", "Ga -2.038 1.168 1.696", "Ga -0.002 -2.359 1.695"]}, "run_times": ["r²SCAN relaxation of the perfect crystal, in VASP (2 atoms): 119 s on 16 vCPUs (AMD EPYC).", "r²SCAN relaxation of a fault, with single points of it and of the perfect crystal, in VASP, 2 runs (20 to 44 atoms): 1,407 to 1,869 s each on 32 vCPUs (AMD EPYC).", "a search of a guest's sites and forms on the learned potential PET-MAD (240 atoms): 251 s on 16 vCPUs (AMD EPYC).", "r²SCAN runs of the wide cell without a guest, in VASP, 2 runs (240 atoms): 867 to 3,618 s each on 32 vCPUs (AMD EPYC).", "r²SCAN relaxation and single point of a guest at one site, in VASP, 21 runs (241 atoms): 4,365 to 18,008 s each on 32 vCPUs (AMD EPYC, Intel Xeon).", "HSE06 single points on r²SCAN's structures, in VASP, 2 runs (241 atoms): 5,627 to 7,364 s each on 32 vCPUs (AMD EPYC, Intel Xeon).", "PBEsol search for the perfect crystal's volume, in VASP (2 atoms): 22 s on 16 vCPUs (Intel Xeon).", "PBEsol single points on r²SCAN's structures, in VASP, 2 runs (241 atoms): 637 to 733 s each on 32 vCPUs (AMD EPYC)."]}